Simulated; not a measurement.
{"formula": "Sr3ScSb3", "space_group": "P2_1/c", "property": "band gap", "method": {"name": "HSE06, without phonons or spin–orbit coupling, but for the values that name the coupling", "program": "dft", "known_error": "In our tests on 150 semiconductors to which it gave 1 to 4 eV, HSE06 missed the measured gap by 0.3 eV on average, and was up to about 1 eV too narrow in ionic ones."}, "notes": ["HSE06's band edges were sought on its k-mesh, at points where the ground state's bands lie at or near their edges, and where its own levels pointed to a narrower gap. So a place that symmetry doesn't fix is usually taken from those bands, and is only rough.", "The change that spin–orbit coupling makes to the gap is from HSE06 made self-consistent with it.", "Coordinates of k are in the reciprocal axes of the conventional cell."], "structure": {"cell": {"a": 9.324, "b": 8.369, "c": 13.035, "beta": 98.88}, "sites": [["Sr", "4e", 0.0928, 0.2373, 0.0841], ["Sr", "4e", 0.2223, 0.7399, 0.2254], ["Sr", "4e", 0.4007, 0.1854, 0.8865], ["Sc", "4e", 0.3169, 0.5806, 0.9644], ["Sb", "4e", 0.0969, 0.0771, 0.3362], ["Sb", "4e", 0.2457, 0.6014, 0.4945], ["Sb", "4e", 0.4372, 0.0803, 0.6469]], "relaxed_in": "r²SCAN+rVV10", "starting_structure": "a guess, made by putting other elements into another crystal's structure, and relaxing or resizing it with learned potentials"}, "values": {"band_gap_eV": 1.75, "gap_type": "direct", "valence_top_at": "near k = (0, 0.33, 0)", "conduction_bottom_at": "near k = (0, 0.33, 0)", "least_direct_gap_eV": 1.75, "band_gap_with_spin_orbit_eV": 1.71, "least_direct_gap_with_spin_orbit_eV": 1.71}, "ground_state": {"method": "r²SCAN+rVV10", "program": "dft", "energy_above_hull_meV_per_atom": 8, "band_gap_eV": 1.36, "band_gap_with_spin_orbit_eV": 1.32, "magnetic_order": "none"}, "notes_on_the_results": {"notes": ["The conduction bands are as low at Γ, to within 0.01 eV."]}, "run_times": {"this_property": ["HSE06 single point with band energies, 2 runs (28 atoms): 30 s (6 k-points, bands at 2 k-points) and 34 s (9 k-points, bands at 7 k-points) on 32 vCPUs (AMD EPYC).", "HSE06+SOC single point with band energies (28 atoms, 6 k-points, bands at 2 k-points): 3.0 min on 32 vCPUs (AMD EPYC).", "Together these used 2.2 vCPU-hours."]}}